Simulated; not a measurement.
{"series": "Ordered monolayers: R = octadecyl; bare Ir(111); 3.93 molecules per nm²", "what_changes": "the head", "about": "These values are gathered from the members' own records, and the series may have further members that aren't given here. A pair of members is compared in the methods that have both. The methods disagree on it if two put it in opposite orders, each by more than any stated margin, and it's otherwise too close to tell if one is within that margin. Signs are counted likewise. A percentage is null where the mean size is within the margin. Agreement between methods doesn't show that they're right.", "quantities": [{"quantity": "the energy of the equation, per molecule, in eV"}, {"quantity": "the change of work function, in eV", "methods_and_checks": ["Plane-wave PAW DFT in VASP 6.6.1, at 0 K with no vibrations. rev-vdW-DF2 relaxed the structures, and r²SCAN+rVV10, optB88-vdW and BEEF-vdW are single points on those. These calculations missed our marks against measured monolayers, as their changes of work function are off by 69 to 87%, mostly too negative, and their energies are unchecked. A second, harder search of 55 random layers found a packing over 0.1 eV lower for 3 of them, by up to 0.3 eV (16%). It moved their changes of work function, which depend strongly on the packing, by about 0.14 eV (12%) on average, and by up to 1.6 eV."], "members": [{"member": "R–COOH → RCOO* + ½ H₂", "rev-vdW-DF2": -2.08, "r²SCAN+rVV10": -2.09, "optB88-vdW": -2.03, "BEEF-vdW": -1.92}, {"member": "R–C≡CH → RCC* + ½ H₂", "rev-vdW-DF2": -1.87, "r²SCAN+rVV10": -1.88, "optB88-vdW": -1.83, "BEEF-vdW": -1.74}, {"member": "R–NH₂ → RNH₂*", "rev-vdW-DF2": -3.12, "r²SCAN+rVV10": -3.15, "optB88-vdW": -3.1, "BEEF-vdW": -3.05}, {"member": "R–OH → RO* + ½ H₂", "rev-vdW-DF2": -1.29, "r²SCAN+rVV10": -1.22, "optB88-vdW": -1.22, "BEEF-vdW": -1.09}, {"member": "R–PO(OH)₂ → RPO₃* + H₂", "rev-vdW-DF2": -1.73, "r²SCAN+rVV10": -1.63, "optB88-vdW": -1.66, "BEEF-vdW": -1.5}, {"member": "R–PO(OH)₂ → RPO₃H* + ½ H₂", "rev-vdW-DF2": -2.11, "r²SCAN+rVV10": -2.09, "optB88-vdW": -2.06, "BEEF-vdW": -1.95}, {"member": "R–SH → RS* + ½ H₂", "rev-vdW-DF2": -2.0, "r²SCAN+rVV10": -1.98, "optB88-vdW": -1.95, "BEEF-vdW": -1.84}, {"member": "R–SO₃H → RSO₃* + ½ H₂", "rev-vdW-DF2": -0.46, "r²SCAN+rVV10": -0.39, "optB88-vdW": -0.4, "BEEF-vdW": -0.28}], "agreement": {"margin": 0.3, "all methods": {"on_each_member's_sign": {"agree": 7, "disagree": 0, "too_close_to_tell": 1}, "on_each_pair's_order": {"agree": 20, "disagree": 0, "too_close_to_tell": 8}}, "r²SCAN+rVV10 against rev-vdW-DF2": {"on_each_member's_sign": {"agree": 8, "disagree": 0}, "on_each_pair's_order": {"agree": 20, "disagree": 0, "too_close_to_tell": 8}, "mean_difference": 0.0288, "mean_absolute_difference_as_percent_of_the_mean_size": 2.3, "mean_absolute_difference_in_changes_between_members_as_percent_of_their_mean_size": 6.5}, "optB88-vdW against rev-vdW-DF2": {"on_each_member's_sign": {"agree": 8, "disagree": 0}, "on_each_pair's_order": {"agree": 20, "disagree": 0, "too_close_to_tell": 8}, "mean_difference": 0.0513, "mean_absolute_difference_as_percent_of_the_mean_size": 2.8, "mean_absolute_difference_in_changes_between_members_as_percent_of_their_mean_size": 2.2}, "BEEF-vdW against rev-vdW-DF2": {"on_each_member's_sign": {"agree": 7, "disagree": 0, "too_close_to_tell": 1}, "on_each_pair's_order": {"agree": 20, "disagree": 0, "too_close_to_tell": 8}, "mean_difference": 0.161, "mean_absolute_difference_as_percent_of_the_mean_size": 8.8, "mean_absolute_difference_in_changes_between_members_as_percent_of_their_mean_size": 6.4}}}]}